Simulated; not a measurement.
{"formula": "Nb6W5Mn", "space_group": "Immm", "property": "altermagnetism and spin splitting", "method": {"name": "r²SCAN", "program": "dft", "known_error": "Its classing of a given order agreed with a second analysis for all 137 antiferromagnets in our tests, so it is as sure as the calculated order and structure."}, "notes": ["The values leave out spin–orbit coupling.", "The remaining notes are on the crystal's structure and ground state.", "r²SCAN can give a metal moments that are too large, or that the real one lacks, and can choose the wrong order."], "structure": {"cell": {"a": 4.548, "b": 6.428, "c": 13.681}, "sites": [["Nb", "4g", 0, 0.2478, 0], ["Nb", "8l", 0, 0.2511, 0.3327], ["W", "2b", 0, 0.5, 0.5], ["W", "4i", 0, 0, 0.1669], ["W", "4j", 0.5, 0, 0.3358], ["Mn", "2c", 0.5, 0.5, 0]], "relaxed_in": "r²SCAN", "starting_structure": "a guess, made by putting other elements into a known structure and scaling its cell"}, "values": {"is_altermagnet": false, "largest_spin_moment_within_a_sphere_μB": 3.02}, "ground_state": {"method": "r²SCAN", "program": "dft", "energy_above_hull_meV_per_atom": 50, "magnetic_order": "antiferromagnetic"}, "notes_on_the_results": {"notes": ["In the calculated order, spins are parallel out to 7.87 Å, and opposed in all of the Mn–Mn pairs at 7.89 Å and in none at 9.10 Å. The real crystal's pattern can be another.", "It isn't an altermagnet, since a translation takes one spin's atoms to the other's, which makes the two spins' bands the same at every k-point. None of the orders that were searched is one."]}}